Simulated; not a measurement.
{"formula": "Ba6PSe4", "space_group": "Cmcm", "property": "orbital make-up of the electronic states", "method": {"name": "r²SCAN+rVV10, with Löwdin's projections of the states", "program": "our DFT code", "known_error": "In our tests on 61 crystals, our DFT code and VASP agreed within 0.05 eV on a centre and 1 point on a share nine times in ten, but another choice of orbitals often changes a share by 10 to 60% of itself, and typically moves a centre by 0.1 eV, or by 0.3 for an early metal's d and 0.7 for a metal's p."}, "notes": ["Our DFT code projects the states on free atoms' orbitals, made orthogonal by Löwdin's method, and our own script averages over energy, so counts and shares are approximate.", "A shell's centre is the mean energy of the middle 80% of its filled states, over all its element's atoms, and its marks are the means around their 10% and 90% points. Its count includes its share of the bonds, so a formally empty shell has one too.", "Energies are from the Fermi level, and states are counted down to −17 eV. A shell may have gaps between its marks, so its centre is a mean and needn't be a level. Weight in a distant band can pull a mark far out, and the centre too.", "Densities of states are of both spins, and are converged to about 5%, except beside narrow peaks and in dips. Those at the Fermi level are averaged over about 0.1 eV, so beside a steep edge they take in its tail.", "The rest of the states lies in shells that aren't named, such as most elements' outer s, or in no orbital, as between the atoms. Most metals' empty p shells aren't projected on, so their neighbours' counts and shares take in part of that weight.", "The empty d shell of Ba is projected on for the shares, and not for the counts.", "The d shell of Ba is wide enough to take in part of the neighbours' states, so its weight at the Fermi level can be too high.", "These states are calculated without spin–orbit coupling, which would split Ba 5p and Se 4p.", "The remaining notes are on the crystal's structure and ground state.", "r²SCAN+rVV10 can give a metal moments that are too large, or that the real one lacks, and can choose the wrong order."], "caution": "The crystal's structure or ground state is in some doubt; see the notes after the results.", "structure": {"cell": {"a": 4.615, "b": 15.225, "c": 23.352}, "sites": [["Ba", "4a", 0, 0, 0], ["Ba", "4c", 0, 0.1875, 0.25], ["Ba", "8f", 0, 0.2759, 0.5861], ["Ba", "8f", 0, 0.4466, 0.1706], ["P", "4c", 0, 0.8404, 0.25], ["Se", "8f", 0, 0.0888, 0.1266], ["Se", "8f", 0, 0.361, 0.043]], "relaxed_in": "r²SCAN+rVV10", "starting_structure": "a guess, made by putting other elements into a known structure and scaling its cell"}, "values": {"filled_shells": {"Ba 5p": {"electrons_per_atom": 6.0, "centre_eV": -14.37, "lower_mark_eV": -15.0, "upper_mark_eV": -13.6}, "P 3p": {"electrons_per_atom": 4.9, "centre_eV": -1.83, "lower_mark_eV": -2.2, "upper_mark_eV": -1.6}, "Se 4p": {"electrons_per_atom": 5.5, "centre_eV": -3.42, "lower_mark_eV": -4.1, "upper_mark_eV": -3.0}}, "states_at_the_fermi_level_per_eV_per_atom": 0.21, "mean_states_per_eV_per_atom_in_ranges_from_the_fermi_level": {"−1.5 to 0 eV": 0.076, "−0.3 to 0 eV": 0.3, "0 to 0.3 eV": 0.23, "0 to 1.5 eV": 0.54}, "shares_at_the_fermi_level_percent": {"Ba 5d": 75, "Se 4p": 4, "P 3p": 3, "the rest": 18}, "states_at_the_fermi_level_per_eV_per_atom_of_its_element": {"Ba 5d": 0.29, "P 3p": 0.072, "Se 4p": 0.023}}, "ground_state": {"method": "r²SCAN+rVV10", "program": "our DFT code", "energy_above_hull_meV_per_atom": 50, "magnetic_order": "ferromagnetic", "kind_of_order_is_decided_in_this_method": false}, "notes_on_the_results": {"notes": ["Within 1.5 eV of the Fermi level the density of states, per eV and atom and averaged over about 0.1 eV, is highest (0.96) at +1.15 eV. Unaveraged, it is under 0.002, as in a gap or a very light band, from about −1.41 to −0.36 eV.", "The remaining notes are on the crystal's structure and ground state.", "The magnetic order is undecided, since a rougher run with opposed spins, which are slight within the atomic spheres, ended near or below parallel spins and wasn't followed up."]}, "run_times": {"this_property": ["Our DFT code, r²SCAN+rVV10 single point with density of states, 2 runs (22 atoms, 192 k-points, 675-point k-mesh for the density of states, spin-polarised): 9.9 to 10 min each on 16 vCPUs (Intel Xeon).", "Of these, the runs added for the analysis of the shells (methods run: r²SCAN+rVV10) used 2.6 vCPU-hours.", "Of these, the runs added for the analysis of the Fermi level (methods run: r²SCAN+rVV10) used 2.7 vCPU-hours.", "A calculation may also rest on runs that weren't added for it."]}}